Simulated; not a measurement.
{"series": "Selective deposition: each precursor on a layer of AcOH [acetic acid] on bare Cu(111)", "what_changes": "the precursor", "about": "These values are gathered from the members' own records, and the series may have further members that aren't given here. A pair of members is compared in the methods that have both. The methods disagree on it if two put it in opposite orders, each by more than any stated margin, and it's otherwise too close to tell if one is within that margin. Signs are counted likewise. A percentage is null where the mean size is within the margin. Agreement between methods doesn't show that they're right.", "quantities": [{"quantity": "the whole precursor's adsorption energy on the full layer, in eV", "methods_and_checks": ["Plane-wave PAW DFT on slabs in the DFT code. Learned potentials proposed the structures, r²SCAN+rVV10 converged them, and any other method is a single point on those. Energies have no zero-point terms. Each member has the fastest of its searched reactions, by transition-state theory at 250 °C and 10 Pa, so the sort can change along the series. A product can fall back until its by-product leaves, or until a further step uses it up, which is assumed to take a second. An H atom that splits off an arriving molecule on a metal is assumed not to return. The layer is one packing in a small periodic cell, on an ideal slab, and a missing molecule repeats in every cell. A real layer has a range of gaps, and boundaries and dirt, and can spread aside to make room. A co-reactant can also change it, as by hydrolysing a silane's remaining ligands. So these numbers don't say whether a real film grows. No barrier in a layer has been checked against a measurement. Forty cases on layers were searched again, from another seed and with twice the effort. In r²SCAN+rVV10, 76 bound states moved by 0.06 eV on average (5% of the binding), and three were lower by 0.2 to 0.9 eV. 126 reactions' tops moved by 0.15 eV (13% of their mean distance from the gas's level): 12 were lower by 0.2 to 1.3 eV, and 14 higher by 0.2 to 1.0. So the fastest rate at 250 °C moved over a hundredfold on 17 of 75 faces. Both searches share their potentials and their rules for sites, and can miss the same path. These are calculated steps on ideal slabs, and no forecast of whether or where a film grows, even where the methods agree. A rule that we built on such steps called 22 of 50 published cases of selective deposition rightly (44%), where always saying “no selectivity” gets 25."], "members": [{"member": "AlMe₂(OiPr) [isopropoxodimethylaluminium]", "r²SCAN+rVV10": -0.78, "rev-vdW-DF2": -0.42, "optB88-vdW": -0.66}, {"member": "CoCp(CO)₂ [dicarbonyl(cyclopentadienyl)cobalt]", "r²SCAN+rVV10": -0.45, "rev-vdW-DF2": -0.37, "optB88-vdW": -0.57}, {"member": "CoCp₂ [bis(cyclopentadienyl)cobalt]", "r²SCAN+rVV10": -0.44, "rev-vdW-DF2": -0.44, "optB88-vdW": -0.62}, {"member": "Hf(MeCp)₂Me(OMe) [methoxo(methyl)bis(methylcyclopentadienyl)hafnium]", "r²SCAN+rVV10": -0.6, "rev-vdW-DF2": -0.52, "optB88-vdW": -0.8}, {"member": "Hf(NEtMe)₄ [tetrakis(ethylmethylamido)hafnium]", "r²SCAN+rVV10": -0.6, "rev-vdW-DF2": -0.5, "optB88-vdW": -0.81}, {"member": "Hf(NMe₂)₄ [tetrakis(dimethylamido)hafnium]", "r²SCAN+rVV10": -0.58, "rev-vdW-DF2": -0.46, "optB88-vdW": -0.75}, {"member": "Hf(NO₃)₄ [tetrakis(nitrato)hafnium]", "r²SCAN+rVV10": -0.63, "rev-vdW-DF2": -0.58, "optB88-vdW": -0.79}, {"member": "Hf(OiPr)₄ [tetraisopropoxohafnium]", "r²SCAN+rVV10": -0.82, "rev-vdW-DF2": -0.67, "optB88-vdW": -1.07}, {"member": "Hf(OtBu)₄ [tetrakis(tert-butoxo)hafnium]", "r²SCAN+rVV10": -0.68, "rev-vdW-DF2": -0.58, "optB88-vdW": -0.93}, {"member": "HfCl₄ [hafnium tetrachloride]", "r²SCAN+rVV10": -1.05, "rev-vdW-DF2": -0.76, "optB88-vdW": -0.94}, {"member": "HfCp(NMe₂)₃ [(cyclopentadienyl)tris(dimethylamido)hafnium]", "r²SCAN+rVV10": -0.56, "rev-vdW-DF2": -0.5, "optB88-vdW": -0.77}, {"member": "HfCp(OMe)₃ [(cyclopentadienyl)trimethoxohafnium]", "r²SCAN+rVV10": -0.5, "rev-vdW-DF2": -0.38, "optB88-vdW": -0.62}, {"member": "HfCpCl₃ [trichloro(cyclopentadienyl)hafnium]", "r²SCAN+rVV10": -0.43, "rev-vdW-DF2": -0.37, "optB88-vdW": -0.55}, {"member": "HfCp₂Cl₂ [dichlorobis(cyclopentadienyl)hafnium]", "r²SCAN+rVV10": -0.42, "rev-vdW-DF2": -0.37, "optB88-vdW": -0.56}, {"member": "HfI₄ [hafnium tetraiodide]", "r²SCAN+rVV10": -0.45, "rev-vdW-DF2": -0.38, "optB88-vdW": -0.58}, {"member": "MoCl₅ [molybdenum pentachloride]", "note": "It's held by a transfer of charge, with no bond, and so this depends on its coverage.", "r²SCAN+rVV10": -1.3, "rev-vdW-DF2": -0.99, "optB88-vdW": -1.18}, {"member": "MoO₂Cl₂ [dichlorodioxomolybdenum]", "r²SCAN+rVV10": -0.54, "rev-vdW-DF2": -0.44, "optB88-vdW": -0.57}, {"member": "Ru(PhEt)(Et-chd) [(1-ethyl-1,4-cyclohexadiene)(ethylbenzene)ruthenium]", "r²SCAN+rVV10": -0.61, "rev-vdW-DF2": -0.5, "optB88-vdW": -0.78}, {"member": "Ru(acac)₃ [tris(acetylacetonato)ruthenium]", "r²SCAN+rVV10": -0.67, "rev-vdW-DF2": -0.47, "optB88-vdW": -0.84}, {"member": "Ru(chd)(CO)₃ [tricarbonyl(1,3-cyclohexadiene)ruthenium]", "r²SCAN+rVV10": -0.41, "rev-vdW-DF2": -0.33, "optB88-vdW": -0.51}, {"member": "Ru(dmbd)(CO)₃ [tricarbonyl(2,3-dimethylbutadiene)ruthenium]", "r²SCAN+rVV10": -0.44, "rev-vdW-DF2": -0.37, "optB88-vdW": -0.56}, {"member": "Ru(tmm)(CO)₃ [tricarbonyl(trimethylenemethane)ruthenium]", "r²SCAN+rVV10": -0.35, "rev-vdW-DF2": -0.28, "optB88-vdW": -0.45}, {"member": "RuCp₂ [bis(cyclopentadienyl)ruthenium]", "r²SCAN+rVV10": -0.45, "rev-vdW-DF2": -0.36, "optB88-vdW": -0.55}, {"member": "Ta(NMe₂)₅ [pentakis(dimethylamido)tantalum]", "r²SCAN+rVV10": -0.6, "rev-vdW-DF2": -0.5, "optB88-vdW": -0.78}, {"member": "Zr(NMe₂)₄ [tetrakis(dimethylamido)zirconium]", "r²SCAN+rVV10": -0.59, "rev-vdW-DF2": -0.48, "optB88-vdW": -0.78}]}, {"quantity": "the energy of the fastest reaction's top on the full layer, from the reactants, in eV", "methods_and_checks": ["Plane-wave PAW DFT on slabs in the DFT code. Learned potentials proposed the structures, r²SCAN+rVV10 converged them, and any other method is a single point on those. Energies have no zero-point terms. Each member has the fastest of its searched reactions, by transition-state theory at 250 °C and 10 Pa, so the sort can change along the series. A product can fall back until its by-product leaves, or until a further step uses it up, which is assumed to take a second. An H atom that splits off an arriving molecule on a metal is assumed not to return. The layer is one packing in a small periodic cell, on an ideal slab, and a missing molecule repeats in every cell. A real layer has a range of gaps, and boundaries and dirt, and can spread aside to make room. A co-reactant can also change it, as by hydrolysing a silane's remaining ligands. So these numbers don't say whether a real film grows. No barrier in a layer has been checked against a measurement. Forty cases on layers were searched again, from another seed and with twice the effort. In r²SCAN+rVV10, 76 bound states moved by 0.06 eV on average (5% of the binding), and three were lower by 0.2 to 0.9 eV. 126 reactions' tops moved by 0.15 eV (13% of their mean distance from the gas's level): 12 were lower by 0.2 to 1.3 eV, and 14 higher by 0.2 to 1.0. So the fastest rate at 250 °C moved over a hundredfold on 17 of 75 faces. Both searches share their potentials and their rules for sites, and can miss the same path. These are calculated steps on ideal slabs, and no forecast of whether or where a film grows, even where the methods agree. A rule that we built on such steps called 22 of 50 published cases of selective deposition rightly (44%), where always saying “no selectivity” gets 25."], "members": [{"member": "AlMe₂(OiPr) [isopropoxodimethylaluminium]", "note": "[C₂H₃O₂]* + AlMe₂(OiPr) → Me* + [C₂H₃O₂]AlMe(OiPr)*, where the inhibitor's group is in square brackets. Its top is a constrained structure, and no saddle.", "rev-vdW-DF2": 0.22, "optB88-vdW": -0.01}, {"member": "CoCp(CO)₂ [dicarbonyl(cyclopentadienyl)cobalt]", "note": "[C₂H₃O₂]* + CoCp(CO)₂ → [C₂H₃O₂]Co(C₅H₅)(CO)* + CO, where the inhibitor's group is in square brackets. The single point of the reaction's top lies 0.24 eV below the run that made its structure, so the two are probably in different electronic states.", "r²SCAN+rVV10": 1.28, "rev-vdW-DF2": 1.43, "optB88-vdW": 1.15}, {"member": "CoCp₂ [bis(cyclopentadienyl)cobalt]", "note": "The clean face's reaction CoCp₂ → CoC₅H₅* + C₅H₅* wasn't searched here. The products of scission of one of its C–H bonds didn't keep their bonds as DFT relaxed them. The products of scission of its Co–C₅H₅ bond didn't keep their bonds as DFT relaxed them. The products of an attack at the O that anchors the inhibitor, with a ligand going to the face's Cu didn't keep their bonds as DFT relaxed them."}, {"member": "Hf(MeCp)₂Me(OMe) [methoxo(methyl)bis(methylcyclopentadienyl)hafnium]", "note": "[C₂H₃O₂]* + Hf(MeCp)₂Me(OMe) → Me* + [C₂H₃O₂]Hf(MeCp)₂(OMe)*, where the inhibitor's group is in square brackets. Its product has no bond to the surface, and may desorb.", "rev-vdW-DF2": 2.25, "optB88-vdW": 1.79}, {"member": "Hf(NEtMe)₄ [tetrakis(ethylmethylamido)hafnium]", "note": "Hf(NEtMe)₄ → C₁₂H₃₁HfN₄* + H*, by C–H scission. Its product has a HfC₁₂H₃₁N₄ with no bond to the face or the layer. Whether that would stay wasn't calculated. Somewhere on its path inhibitors have moved across the face, with no barrier calculated for that.", "r²SCAN+rVV10": 1.79, "rev-vdW-DF2": 2.18, "optB88-vdW": 1.8}, {"member": "Hf(NMe₂)₄ [tetrakis(dimethylamido)hafnium]", "note": "Hf(NMe₂)₄ → C₈H₂₃HfN₄* + H*, by C–H scission. Somewhere on its path inhibitors have moved across the face, with no barrier calculated for that.", "r²SCAN+rVV10": 0.48, "rev-vdW-DF2": 0.89, "optB88-vdW": 0.52}, {"member": "Hf(NO₃)₄ [tetrakis(nitrato)hafnium]", "note": "Hf(NO₃)₄ → HfN₄O₁₂*, with its ring open, where the product has changes beyond this equation (1 O parted from the Hf). Somewhere on its path inhibitors have moved across the face, with no barrier calculated for that.", "r²SCAN+rVV10": 0.04, "rev-vdW-DF2": 0.65, "optB88-vdW": 0.25}, {"member": "Hf(OiPr)₄ [tetraisopropoxohafnium]", "note": "Hf(OiPr)₄ → C₁₂H₂₇HfO₄* + H*, by C–H scission. Its product has a HfC₁₂H₂₇O₄ with no bond to the face or the layer. Whether that would stay wasn't calculated. Somewhere on its path inhibitors have moved across the face, with no barrier calculated for that.", "r²SCAN+rVV10": 1.93, "rev-vdW-DF2": 2.32, "optB88-vdW": 1.9}, {"member": "Hf(OtBu)₄ [tetrakis(tert-butoxo)hafnium]", "note": "The products of scission of its Hf–OtBu bond didn't keep their bonds as DFT relaxed them. The products of scission of one of its C–H bonds didn't keep their bonds as DFT relaxed them. The products of an attack at the O that anchors the inhibitor, with a ligand going to the face's Cu didn't keep their bonds as DFT relaxed them."}, {"member": "HfCl₄ [hafnium tetrachloride]", "note": "HfCl₄ → HfCl₃* + Cl*. Its top is a constrained structure, and no saddle. Somewhere on its path inhibitors have moved across the face, with no barrier calculated for that.", "r²SCAN+rVV10": -0.61, "rev-vdW-DF2": -0.39, "optB88-vdW": -0.57}, {"member": "HfCp(NMe₂)₃ [(cyclopentadienyl)tris(dimethylamido)hafnium]", "note": "HfCp(NMe₂)₃ → C₁₁H₂₂HfN₃* + H*, by C–H scission. Its product has a HfC₁₁H₂₂N₃ with no bond to the face or the layer. Whether that would stay wasn't calculated. Somewhere on its path inhibitors have moved across the face, with no barrier calculated for that.", "r²SCAN+rVV10": 1.72, "rev-vdW-DF2": 1.98, "optB88-vdW": 1.62}, {"member": "HfCp(OMe)₃ [(cyclopentadienyl)trimethoxohafnium]", "note": "HfCp(OMe)₃ → Hf(C₅H₅)(OMe)₂* + OMe*. Somewhere on its path inhibitors have moved across the face, with no barrier calculated for that.", "r²SCAN+rVV10": 1.39, "rev-vdW-DF2": 1.9, "optB88-vdW": 1.52}, {"member": "HfCpCl₃ [trichloro(cyclopentadienyl)hafnium]", "note": "[C₂H₃O₂]* + HfCpCl₃ → Cl* + [C₂H₃O₂]Hf(C₅H₅)Cl₂*, where the inhibitor's group is in square brackets.", "r²SCAN+rVV10": 0.21, "rev-vdW-DF2": 0.73, "optB88-vdW": 0.47}, {"member": "HfCp₂Cl₂ [dichlorobis(cyclopentadienyl)hafnium]", "note": "[C₂H₃O₂]* + HfCp₂Cl₂ → Cl* + [C₂H₃O₂]Hf(C₅H₅)₂Cl*, where the inhibitor's group is in square brackets.", "r²SCAN+rVV10": 0.91, "rev-vdW-DF2": 0.82, "optB88-vdW": 0.43}, {"member": "HfI₄ [hafnium tetraiodide]", "note": "[C₂H₃O₂]* + HfI₄ → I* + [C₂H₃O₂]HfI₃*, where the inhibitor's group is in square brackets. Its top is a constrained structure, and no saddle. Its product has no bond to the surface, and may desorb.", "r²SCAN+rVV10": -0.24, "optB88-vdW": -0.39}, {"member": "MoCl₅ [molybdenum pentachloride]", "note": "MoCl₅ → MoCl₄* + Cl*. Somewhere on its path inhibitors have moved across the face, with no barrier calculated for that.", "r²SCAN+rVV10": -0.13, "rev-vdW-DF2": 0.46, "optB88-vdW": 0.21}, {"member": "MoO₂Cl₂ [dichlorodioxomolybdenum]", "note": "MoO₂Cl₂ → MoO₂Cl* + Cl*. Its top is a constrained structure, and no saddle. Somewhere on its path inhibitors have moved across the face, with no barrier calculated for that.", "r²SCAN+rVV10": -0.05, "rev-vdW-DF2": 0.23, "optB88-vdW": 0.02}, {"member": "Ru(PhEt)(Et-chd) [(1-ethyl-1,4-cyclohexadiene)(ethylbenzene)ruthenium]", "note": "[C₂H₃O₂]* + Ru(PhEt)(Et-chd) → [C₂H₃O₂]Ru(PhEt)* + Et-chd, where the inhibitor's group is in square brackets. Its top is a constrained structure, and no saddle. The path was still rising at its top, so the true one may be higher, unless that rise was only the springs' strain.", "rev-vdW-DF2": 1.65, "optB88-vdW": 1.17}, {"member": "Ru(acac)₃ [tris(acetylacetonato)ruthenium]", "note": "Ru(acac)₃ → C₁₅H₂₀O₆Ru* + H*, by C–H scission. Its product has no bond to the surface, and may desorb. Somewhere on its path inhibitors have moved across the face, with no barrier calculated for that.", "r²SCAN+rVV10": 1.39, "rev-vdW-DF2": 1.67, "optB88-vdW": 1.28}, {"member": "Ru(chd)(CO)₃ [tricarbonyl(1,3-cyclohexadiene)ruthenium]", "note": "[C₂H₃O₂]* + Ru(chd)(CO)₃ → [C₂H₃O₂]Ru(chd)(CO)₂* + CO, where the inhibitor's group is in square brackets.", "r²SCAN+rVV10": 1.8, "rev-vdW-DF2": 1.8, "optB88-vdW": 1.51}, {"member": "Ru(dmbd)(CO)₃ [tricarbonyl(2,3-dimethylbutadiene)ruthenium]", "note": "[C₂H₃O₂]* + Ru(dmbd)(CO)₃ → [C₂H₃O₂]Ru(dmbd)(CO)₂* + CO, where the inhibitor's group is in square brackets.", "r²SCAN+rVV10": 1.52, "rev-vdW-DF2": 1.56, "optB88-vdW": 1.24}, {"member": "Ru(tmm)(CO)₃ [tricarbonyl(trimethylenemethane)ruthenium]", "note": "[C₂H₃O₂]* + Ru(tmm)(CO)₃ → [C₂H₃O₂]Ru(tmm)(CO)₂* + CO, where the inhibitor's group is in square brackets.", "rev-vdW-DF2": 1.79, "optB88-vdW": 1.52}, {"member": "RuCp₂ [bis(cyclopentadienyl)ruthenium]", "note": "The clean face's reaction RuCp₂ → Ru(C₅H₅)* + C₅H₅* wasn't searched here. The products of scission of one of its C–H bonds didn't keep their bonds as DFT relaxed them. The products of an attack at the O that anchors the inhibitor, with a ligand going to the face's Cu didn't keep their bonds as DFT relaxed them."}, {"member": "Ta(NMe₂)₅ [pentakis(dimethylamido)tantalum]", "note": "Ta(NMe₂)₅ → C₁₀H₂₉N₅Ta* + H*, by C–H scission. Its product has a TaC₁₀H₂₉N₅ with no bond to the face or the layer. Whether that would stay wasn't calculated. Somewhere on its path inhibitors have moved across the face, with no barrier calculated for that.", "r²SCAN+rVV10": 2.11, "rev-vdW-DF2": 2.52, "optB88-vdW": 2.12}, {"member": "Zr(NMe₂)₄ [tetrakis(dimethylamido)zirconium]", "note": "Zr(NMe₂)₄ → C₈H₂₃N₄Zr* + H*, by C–H scission. Somewhere on its path inhibitors have moved across the face, with no barrier calculated for that.", "r²SCAN+rVV10": 0.44, "rev-vdW-DF2": 0.87, "optB88-vdW": 0.49}]}, {"quantity": "the whole precursor's adsorption energy on the layer with one molecule missing, in eV", "methods_and_checks": ["Plane-wave PAW DFT on slabs in the DFT code. Learned potentials proposed the structures, r²SCAN+rVV10 converged them, and any other method is a single point on those. Energies have no zero-point terms. Each member has the fastest of its searched reactions, by transition-state theory at 250 °C and 10 Pa, so the sort can change along the series. A product can fall back until its by-product leaves, or until a further step uses it up, which is assumed to take a second. An H atom that splits off an arriving molecule on a metal is assumed not to return. The layer is one packing in a small periodic cell, on an ideal slab, and a missing molecule repeats in every cell. A real layer has a range of gaps, and boundaries and dirt, and can spread aside to make room. A co-reactant can also change it, as by hydrolysing a silane's remaining ligands. So these numbers don't say whether a real film grows. No barrier in a layer has been checked against a measurement. Forty cases on layers were searched again, from another seed and with twice the effort. In r²SCAN+rVV10, 76 bound states moved by 0.06 eV on average (5% of the binding), and three were lower by 0.2 to 0.9 eV. 126 reactions' tops moved by 0.15 eV (13% of their mean distance from the gas's level): 12 were lower by 0.2 to 1.3 eV, and 14 higher by 0.2 to 1.0. So the fastest rate at 250 °C moved over a hundredfold on 17 of 75 faces. Both searches share their potentials and their rules for sites, and can miss the same path. These are calculated steps on ideal slabs, and no forecast of whether or where a film grows, even where the methods agree. A rule that we built on such steps called 22 of 50 published cases of selective deposition rightly (44%), where always saying “no selectivity” gets 25."], "members": [{"member": "AlMe₂(OiPr) [isopropoxodimethylaluminium]", "r²SCAN+rVV10": -1.37, "rev-vdW-DF2": -0.97, "optB88-vdW": -1.22}, {"member": "CoCp(CO)₂ [dicarbonyl(cyclopentadienyl)cobalt]", "r²SCAN+rVV10": -0.69, "rev-vdW-DF2": -0.55, "optB88-vdW": -0.78}, {"member": "CoCp₂ [bis(cyclopentadienyl)cobalt]", "r²SCAN+rVV10": -0.81, "rev-vdW-DF2": -0.7, "optB88-vdW": -0.96}, {"member": "Hf(MeCp)₂Me(OMe) [methoxo(methyl)bis(methylcyclopentadienyl)hafnium]", "r²SCAN+rVV10": -0.77, "rev-vdW-DF2": -0.58, "optB88-vdW": -0.89}, {"member": "Hf(NEtMe)₄ [tetrakis(ethylmethylamido)hafnium]", "r²SCAN+rVV10": -0.79, "rev-vdW-DF2": -0.62, "optB88-vdW": -0.98}, {"member": "Hf(NMe₂)₄ [tetrakis(dimethylamido)hafnium]", "r²SCAN+rVV10": -0.89, "rev-vdW-DF2": -0.59, "optB88-vdW": -0.98}, {"member": "Hf(NO₃)₄ [tetrakis(nitrato)hafnium]", "r²SCAN+rVV10": -0.87, "rev-vdW-DF2": -0.62, "optB88-vdW": -0.95}, {"member": "Hf(OiPr)₄ [tetraisopropoxohafnium]", "r²SCAN+rVV10": -0.9, "rev-vdW-DF2": -0.72, "optB88-vdW": -1.13}, {"member": "Hf(OtBu)₄ [tetrakis(tert-butoxo)hafnium]", "r²SCAN+rVV10": -0.83, "rev-vdW-DF2": -0.63, "optB88-vdW": -1.09}, {"member": "HfCl₄ [hafnium tetrachloride]", "r²SCAN+rVV10": -2.28, "rev-vdW-DF2": -1.82, "optB88-vdW": -2.08}, {"member": "HfCp(NMe₂)₃ [(cyclopentadienyl)tris(dimethylamido)hafnium]", "r²SCAN+rVV10": -0.75, "rev-vdW-DF2": -0.49, "optB88-vdW": -0.87}, {"member": "HfCp(OMe)₃ [(cyclopentadienyl)trimethoxohafnium]", "r²SCAN+rVV10": -0.82, "rev-vdW-DF2": -0.63, "optB88-vdW": -0.94}, {"member": "HfCpCl₃ [trichloro(cyclopentadienyl)hafnium]", "r²SCAN+rVV10": -0.5, "rev-vdW-DF2": -0.39, "optB88-vdW": -0.63}, {"member": "HfCp₂Cl₂ [dichlorobis(cyclopentadienyl)hafnium]", "r²SCAN+rVV10": -0.68, "rev-vdW-DF2": -0.46, "optB88-vdW": -0.78}, {"member": "HfI₄ [hafnium tetraiodide]", "r²SCAN+rVV10": -0.73, "rev-vdW-DF2": -0.58, "optB88-vdW": -0.84}, {"member": "MoCl₅ [molybdenum pentachloride]", "note": "It binds more strongly beyond a barrier to its entry. It's held by a transfer of charge, with no bond, and so this depends on its coverage.", "r²SCAN+rVV10": -1.54, "rev-vdW-DF2": -1.13, "optB88-vdW": -1.35}, {"member": "MoO₂Cl₂ [dichlorodioxomolybdenum]", "r²SCAN+rVV10": -1.79, "rev-vdW-DF2": -0.93, "optB88-vdW": -1.18}, {"member": "Ru(PhEt)(Et-chd) [(1-ethyl-1,4-cyclohexadiene)(ethylbenzene)ruthenium]", "r²SCAN+rVV10": -0.75, "rev-vdW-DF2": -0.58, "optB88-vdW": -0.87}, {"member": "Ru(acac)₃ [tris(acetylacetonato)ruthenium]", "r²SCAN+rVV10": -1.08, "rev-vdW-DF2": -0.87, "optB88-vdW": -1.29}, {"member": "Ru(chd)(CO)₃ [tricarbonyl(1,3-cyclohexadiene)ruthenium]", "r²SCAN+rVV10": -0.68, "rev-vdW-DF2": -0.54, "optB88-vdW": -0.79}, {"member": "Ru(dmbd)(CO)₃ [tricarbonyl(2,3-dimethylbutadiene)ruthenium]", "r²SCAN+rVV10": -0.63, "rev-vdW-DF2": -0.49, "optB88-vdW": -0.79}, {"member": "Ru(tmm)(CO)₃ [tricarbonyl(trimethylenemethane)ruthenium]", "r²SCAN+rVV10": -0.5, "rev-vdW-DF2": -0.35, "optB88-vdW": -0.6}, {"member": "RuCp₂ [bis(cyclopentadienyl)ruthenium]", "r²SCAN+rVV10": -0.64, "rev-vdW-DF2": -0.5, "optB88-vdW": -0.74}, {"member": "Ta(NMe₂)₅ [pentakis(dimethylamido)tantalum]", "r²SCAN+rVV10": -0.86, "rev-vdW-DF2": -0.65, "optB88-vdW": -1.04}, {"member": "Zr(NMe₂)₄ [tetrakis(dimethylamido)zirconium]", "r²SCAN+rVV10": -0.91, "rev-vdW-DF2": -0.61, "optB88-vdW": -0.99}]}, {"quantity": "the energy of the fastest reaction's top on the layer with one molecule missing, from the reactants, in eV", "methods_and_checks": ["Plane-wave PAW DFT on slabs in the DFT code. Learned potentials proposed the structures, r²SCAN+rVV10 converged them, and any other method is a single point on those. Energies have no zero-point terms. Each member has the fastest of its searched reactions, by transition-state theory at 250 °C and 10 Pa, so the sort can change along the series. A product can fall back until its by-product leaves, or until a further step uses it up, which is assumed to take a second. An H atom that splits off an arriving molecule on a metal is assumed not to return. The layer is one packing in a small periodic cell, on an ideal slab, and a missing molecule repeats in every cell. A real layer has a range of gaps, and boundaries and dirt, and can spread aside to make room. A co-reactant can also change it, as by hydrolysing a silane's remaining ligands. So these numbers don't say whether a real film grows. No barrier in a layer has been checked against a measurement. Forty cases on layers were searched again, from another seed and with twice the effort. In r²SCAN+rVV10, 76 bound states moved by 0.06 eV on average (5% of the binding), and three were lower by 0.2 to 0.9 eV. 126 reactions' tops moved by 0.15 eV (13% of their mean distance from the gas's level): 12 were lower by 0.2 to 1.3 eV, and 14 higher by 0.2 to 1.0. So the fastest rate at 250 °C moved over a hundredfold on 17 of 75 faces. Both searches share their potentials and their rules for sites, and can miss the same path. These are calculated steps on ideal slabs, and no forecast of whether or where a film grows, even where the methods agree. A rule that we built on such steps called 22 of 50 published cases of selective deposition rightly (44%), where always saying “no selectivity” gets 25."], "members": [{"member": "AlMe₂(OiPr) [isopropoxodimethylaluminium]", "note": "[C₂H₃O₂]* + AlMe₂(OiPr) → Me* + [C₂H₃O₂]AlMe(OiPr)*, where the inhibitor's group is in square brackets.", "r²SCAN+rVV10": -0.72, "rev-vdW-DF2": -0.4, "optB88-vdW": -0.62}, {"member": "CoCp(CO)₂ [dicarbonyl(cyclopentadienyl)cobalt]", "note": "[C₂H₃O₂]* + CoCp(CO)₂ → [C₂H₃O₂]Co(C₅H₅)(CO)* + CO, where the inhibitor's group is in square brackets.", "r²SCAN+rVV10": 1.09, "rev-vdW-DF2": 1.39, "optB88-vdW": 1.02}, {"member": "CoCp₂ [bis(cyclopentadienyl)cobalt]", "note": "CoCp₂ → C₁₀H₉Co* + H*, by C–H scission. Somewhere on its path inhibitors have moved across the face, with no barrier calculated for that.", "r²SCAN+rVV10": 1.12, "rev-vdW-DF2": 1.4, "optB88-vdW": 1.24}, {"member": "Hf(MeCp)₂Me(OMe) [methoxo(methyl)bis(methylcyclopentadienyl)hafnium]", "note": "[C₂H₃O₂]* + Hf(MeCp)₂Me(OMe) → Me* + [C₂H₃O₂]Hf(MeCp)₂(OMe)*, where the inhibitor's group is in square brackets.", "r²SCAN+rVV10": 0.53, "rev-vdW-DF2": 0.92, "optB88-vdW": 0.5}, {"member": "Hf(NEtMe)₄ [tetrakis(ethylmethylamido)hafnium]", "note": "Hf(NEtMe)₄ → C₁₂H₃₁HfN₄* + H*, by C–H scission. Its product has a HfC₁₂H₃₁N₄ with no bond to the face or the layer. Whether that would stay wasn't calculated. Somewhere on its path inhibitors have moved across the face, with no barrier calculated for that.", "r²SCAN+rVV10": 0.6, "rev-vdW-DF2": 0.95, "optB88-vdW": 0.53}, {"member": "Hf(NMe₂)₄ [tetrakis(dimethylamido)hafnium]", "note": "Hf(NMe₂)₄ → C₈H₂₃HfN₄* + H*, by C–H scission. Its product has a HfC₈H₂₃N₄ with no bond to the face or the layer. Whether that would stay wasn't calculated.", "r²SCAN+rVV10": 0.23, "rev-vdW-DF2": 0.53, "optB88-vdW": 0.17}, {"member": "Hf(NO₃)₄ [tetrakis(nitrato)hafnium]", "note": "Hf(NO₃)₄ → HfN₄O₁₂*, with its ring open, where the product has changes beyond this equation (1 NO₂ parted from the Hf). Somewhere on its path inhibitors have moved across the face, with no barrier calculated for that.", "r²SCAN+rVV10": -0.78, "rev-vdW-DF2": 0.07, "optB88-vdW": -0.4}, {"member": "Hf(OiPr)₄ [tetraisopropoxohafnium]", "note": "Hf(OiPr)₄ → C₁₂H₂₇HfO₄* + H*, by C–H scission. Somewhere on its path inhibitors have moved across the face, with no barrier calculated for that.", "r²SCAN+rVV10": -0.22, "rev-vdW-DF2": 0.31, "optB88-vdW": -0.2}, {"member": "Hf(OtBu)₄ [tetrakis(tert-butoxo)hafnium]", "note": "Hf(OtBu)₄ → C₁₆H₃₅HfO₄* + H*, by C–H scission. Somewhere on its path inhibitors have moved across the face, with no barrier calculated for that.", "r²SCAN+rVV10": 1.15, "rev-vdW-DF2": 1.53, "optB88-vdW": 1.08}, {"member": "HfCl₄ [hafnium tetrachloride]", "note": "[C₂H₃O₂]* + HfCl₄ → Cl* + [C₂H₃O₂]HfCl₃*, where the inhibitor's group is in square brackets. Its top is a constrained structure, and no saddle.", "r²SCAN+rVV10": -1.74, "rev-vdW-DF2": -1.32, "optB88-vdW": -1.55}, {"member": "HfCp(NMe₂)₃ [(cyclopentadienyl)tris(dimethylamido)hafnium]", "note": "HfCp(NMe₂)₃ → C₁₁H₂₂HfN₃* + H*, by C–H scission. Its product has a HfC₁₁H₂₂N₃ with no bond to the face or the layer. Whether that would stay wasn't calculated.", "r²SCAN+rVV10": 0.45, "rev-vdW-DF2": 0.77, "optB88-vdW": 0.4}, {"member": "HfCp(OMe)₃ [(cyclopentadienyl)trimethoxohafnium]", "note": "HfCp(OMe)₃ → Hf(C₅H₅)(OMe)₂* + OMe*. Somewhere on its path inhibitors have moved across the face, with no barrier calculated for that.", "r²SCAN+rVV10": 0.06, "rev-vdW-DF2": 0.56, "optB88-vdW": 0.13}, {"member": "HfCpCl₃ [trichloro(cyclopentadienyl)hafnium]", "note": "HfCpCl₃ → Hf(C₅H₅)Cl₂* + Cl*. Its top is a constrained structure, and no saddle. Somewhere on its path inhibitors have moved across the face, with no barrier calculated for that.", "r²SCAN+rVV10": -0.92, "rev-vdW-DF2": -0.52, "optB88-vdW": -0.83}, {"member": "HfCp₂Cl₂ [dichlorobis(cyclopentadienyl)hafnium]", "note": "[C₂H₃O₂]* + HfCp₂Cl₂ → Cl* + [C₂H₃O₂]Hf(C₅H₅)₂Cl*, where the inhibitor's group is in square brackets.", "r²SCAN+rVV10": 0.46, "rev-vdW-DF2": 0.74, "optB88-vdW": 0.4}, {"member": "HfI₄ [hafnium tetraiodide]", "note": "HfI₄ → HfI₃* + I*. Its top is a constrained structure, and no saddle. Somewhere on its path inhibitors have moved across the face, with no barrier calculated for that.", "r²SCAN+rVV10": -0.18, "rev-vdW-DF2": 0.23, "optB88-vdW": 0.0}, {"member": "MoCl₅ [molybdenum pentachloride]", "note": "MoCl₅ → MoCl₄* + Cl*. Its top is a constrained structure, and no saddle. Somewhere on its path inhibitors have moved across the face, with no barrier calculated for that.", "r²SCAN+rVV10": -1.39, "rev-vdW-DF2": -0.85, "optB88-vdW": -1.14}, {"member": "MoO₂Cl₂ [dichlorodioxomolybdenum]", "note": "MoO₂Cl₂ → MoO₂Cl* + Cl*. Its top is a constrained structure, and no saddle. Somewhere on its path inhibitors have moved across the face, with no barrier calculated for that.", "r²SCAN+rVV10": -0.99, "rev-vdW-DF2": -0.1, "optB88-vdW": -0.27}, {"member": "Ru(PhEt)(Et-chd) [(1-ethyl-1,4-cyclohexadiene)(ethylbenzene)ruthenium]", "note": "[C₂H₃O₂]* + Ru(PhEt)(Et-chd) → [C₂H₃O₂]Ru(PhEt)* + Et-chd, where the inhibitor's group is in square brackets. Its top is a constrained structure, and no saddle. Its products apart lie higher still.", "r²SCAN+rVV10": 0.76, "rev-vdW-DF2": 1.01, "optB88-vdW": 0.49}, {"member": "Ru(acac)₃ [tris(acetylacetonato)ruthenium]", "note": "Ru(acac)₃ → C₁₅H₂₀O₆Ru* + H*, by C–H scission. Its product has no bond to the surface, and may desorb.", "r²SCAN+rVV10": 0.58, "rev-vdW-DF2": 0.91, "optB88-vdW": 0.52}, {"member": "Ru(chd)(CO)₃ [tricarbonyl(1,3-cyclohexadiene)ruthenium]", "note": "[C₂H₃O₂]* + Ru(chd)(CO)₃ → [C₂H₃O₂]Ru(chd)(CO)₂* + CO, where the inhibitor's group is in square brackets.", "rev-vdW-DF2": 1.52, "optB88-vdW": 1.23}, {"member": "Ru(dmbd)(CO)₃ [tricarbonyl(2,3-dimethylbutadiene)ruthenium]", "note": "[C₂H₃O₂]* + Ru(dmbd)(CO)₃ → [C₂H₃O₂]Ru(dmbd)(CO)₂* + CO, where the inhibitor's group is in square brackets.", "r²SCAN+rVV10": 1.44, "rev-vdW-DF2": 1.5, "optB88-vdW": 1.2}, {"member": "RuCp₂ [bis(cyclopentadienyl)ruthenium]", "note": "RuCp₂ → C₁₀H₉Ru* + H*, by C–H scission. Somewhere on its path inhibitors have moved across the face, with no barrier calculated for that.", "r²SCAN+rVV10": 1.74, "rev-vdW-DF2": 2.22, "optB88-vdW": 2.02}, {"member": "Ta(NMe₂)₅ [pentakis(dimethylamido)tantalum]", "note": "Ta(NMe₂)₅ → C₁₀H₂₉N₅Ta* + H*, by C–H scission. Somewhere on its path inhibitors have moved across the face, with no barrier calculated for that.", "r²SCAN+rVV10": 0.95, "rev-vdW-DF2": 1.32, "optB88-vdW": 0.88}, {"member": "Zr(NMe₂)₄ [tetrakis(dimethylamido)zirconium]", "note": "Zr(NMe₂)₄ → C₈H₂₃N₄Zr* + H*, by C–H scission. Somewhere on its path inhibitors have moved across the face, with no barrier calculated for that.", "r²SCAN+rVV10": -0.36, "rev-vdW-DF2": -0.11, "optB88-vdW": -0.51}]}]}